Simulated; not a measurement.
{"material": "P-6m2 TaN(10-10) on Imma NiFe₂O₄(100) [spinel (110)]", "family": "metals on semiconductors and insulators", "design": {"substrate": "NiFe2O4", "film": "TaN P-6m2", "fit": 1}, "method": "Our DFT code. r²SCAN+rVV10 with PAW at 480 eV and a dipole correction, on two stoichiometric slabs that meet at one interface, in vacuum. A metal's slab is about 12 Å thick, and another's about 18 to 22 Å, or less in the densest crystals. The learned potential PET-MAD, with D3, thins the strained film, relaxes each slab's far face, and searches the placings of a few stored endings. It moves a magnetic metal, and some other magnets, only as a whole, and those thin as a usual metal does. For up to three pairs of endings, DFT then relaxes up to 6 Å on each side of the interface, with the rest of the film rigid, and the same atoms of each slab alone. The values are those of the pair with the highest work of separation less the cost of its two cuts, which is the potential's less what the bare slabs gain in DFT. Band edges are the unstrained bulk crystals' in HSE06, plus spin–orbit shifts from r²SCAN in VASP where an element is as heavy as Cu (in a magnet, only with Se, Br, Te or I). They are lined up by the atoms' potentials in each slab's middle, and followed to the interface along any field there. Where a metal's carriers enter r²SCAN's own bands, they are read just behind the relaxed atoms. The crystals were relaxed once beforehand in VASP's r²SCAN+rVV10, and PET-MAD ranked their faces.", "check_against_measurements": {"summary": "The barriers were compared with published measurements on 249 pairs, whatever face was measured and with a pair's two barriers related by its measured gap, and were 0.45 eV off for electrons and 0.53 for holes (root mean square), with the largest misses on wide gaps. Their differences between two substrates under one metal beat predicting none, though for electrons only narrowly without the gaps of over 5 eV, but those between two metals on one substrate didn't: they were 0.44 eV off against 0.38, though 70% of those measured at 0.2 eV or more had the right sign. The works were compared with those of 62 pairs, mostly from liquid drops on ceramics or glass and then raised by 28% (the median by which the solid metals' calculated surface energies exceed their liquids' measured surface tensions), and were 0.76 J/m² too high on average, most of all on nitrides, SiC and diamond, and their differences were worse than predicting none (1.04 against 0.54 J/m²). The dipole is unchecked. Where two metals' barriers were calculated to differ by 0.65 eV or more, the measured difference was typically a third of that, so a ranking of metals is the calculation's, and may not hold in real contacts. The 25 electron barriers that were calculated at 0.6 eV or less, with 1.5 eV or more for holes, were 0.5 eV too low on average. About a fifth of the library was added after this comparison: most of its magnets, ordered alloys and semimetals, every crystal of over 24 atoms, and those with Pr, Nd or a noble gas. Eleven electron barriers with those metals, seven of them Cr's, were then 0.77 eV off, or 0.43 without Cr on BN, which was 2.2 eV too low. Three more were stopped unfinished.", "properties": {"electron barrier": {"bar": "missed, with an error in a change of substrate of 0.63 eV, against a bar of 0.40 and 1.31 for predicting no change", "least_change_taken_as_resolved": "0.65 eV"}, "hole barrier": {"bar": "missed, with an error in a change of substrate of 0.80 eV, against a bar of 0.40 and 1.71 for predicting no change", "least_change_taken_as_resolved": "0.8 eV"}}, "failed": {"a barrier's change between two metals on one substrate": "an error of 0.44 eV, against a bar of 0.40 and 0.38 for predicting no change", "work of separation": "an error in a change of 1.04 J/m², against a bar of 0.45 and 0.54 for predicting no change"}}, "known_limit": "Against measurements of liquid metals on crystals with a gap, this method's works of separation did worse than predicting no change. They are those of ideal, clean faces, and can be many times the measured ones, above all on diamond, SiC and nitrides.", "no_result": "The electrons did not reach self-consistency.", "run_times": ["structure search with the learned potential PET-MAD and D3 (172 atoms): 411 s on 16 vCPUs (AMD EPYC).", "r²SCAN+rVV10 potentials and edges of a bulk crystal in our DFT code (14 atoms): 14 s on 16 vCPUs (AMD EPYC).", "HSE06 band edges of a bulk crystal in our DFT code (14 atoms): 34 s on 16 vCPUs (AMD EPYC).", "r²SCAN+rVV10 relaxation of a slab in our DFT code (172 atoms): 20,675 s on 16 vCPUs (Intel Xeon).", "a step, with no result: 6,346 s on 60 vCPUs (AMD EPYC).", "r²SCAN+rVV10 relaxation of a slab in our DFT code, 2 runs (60 to 112 atoms): 53 to 1,538 s each on 16 vCPUs (Intel Xeon).", "r²SCAN+rVV10 single point of a slab in our DFT code (60 atoms): 68 s on 16 vCPUs (Intel Xeon).", "r²SCAN+rVV10 single point of a slab in our DFT code (112 atoms): 295 s on 60 vCPUs (AMD EPYC).", "a step, with no result as it passed its time limit: 36,004 s on 16 vCPUs (Intel Xeon)."]}